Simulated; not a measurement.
{"material": "amorphous Si₇₀Al₃₀ oxide", "family": "silicate, aluminate and oxynitride glasses", "design": {"Al": 30, "Mg": 0, "Sr": 0, "La": 0, "Y": 0, "Sc": 0, "Ta": 0, "Ti": 0, "nitrogen": 0}, "nominal_atomic_percent": {"Si": 24.56, "Al": 10.53, "O": 64.91}, "method": "One small cell of this glass, which a learned potential quenched from the melt. r²SCAN in the DFT code relaxed the atoms without spin, in a cell whose volume the potential had set, and HSE06 was run on the result. A gap lies between a cell's highest filled and lowest empty levels at Γ, so tail and defect states count. The formation energy is from the elements' crystals and O₂ and N₂ molecules, with no correction. The quench is many orders of magnitude faster than any real melt's, and the glass has no hydrogen or pores, so a deposited film may be denser or lighter. This composition may crystallise or unmix when it is really melted.", "check_against_measurements": "None of these values has been checked against measurements.", "atoms_in_the_cell": {"Al": 8, "O": 50, "Si": 19}, "shows_crystalline_order": false, "formation_energy_ev_per_atom": -2.941, "r2scan_gap_ev": 4.541, "hse06_gap_ev": 5.635, "relaxation": {"converged": true, "steps": 6, "energy_change_ev": -0.07, "largest_force_left_ev_per_angstrom": 0.026}, "structure_from_the_learned_potential": {"cubic_cell_side_angstrom": 10.343, "positions_angstrom": {"Al": [[6.371, 8.761, 6.116], [5.587, 5.628, 5.612], [7.672, 7.572, 8.865], [10.088, 9.778, 4.255], [5.162, 1.133, 5.186], [1.79, 8.421, 3.077], [9.485, 8.495, 6.7], [4.914, 7.124, 0.412]], "O": [[0.213, 9.853, 6.113], [4.747, 1.7, 6.808], [0.358, 5.428, 9.552], [7.808, 7.202, 2.879], [2.614, 8.691, 1.629], [1.463, 1.176, 7.889], [5.357, 7.033, 2.111], [6.121, 7.283, 4.924], [3.842, 0.423, 4.277], [6.965, 1.299, 8.196], [3.911, 5.689, 5.657], [2.336, 2.171, 2.803], [9.078, 7.697, 9.861], [7.456, 3.129, 2.558], [10.301, 8.346, 2.916], [7.816, 2.081, 0.178], [2.321, 7.174, 4.098], [9.181, 4.981, 6.346], [4.495, 5.612, 10.045], [1.749, 1.606, 5.357], [9.06, 8.307, 4.958], [9.214, 4.145, 0.9], [7.744, 5.93, 8.436], [10.08, 3.426, 4.32], [3.026, 4.69, 3.432], [5.095, 8.543, 7.327], [9.704, 1.892, 6.368], [4.996, 2.954, 9.189], [0.036, 7.383, 7.634], [3.77, 8.451, 9.824], [1.37, 5.14, 5.494], [1.596, 0.071, 10.175], [6.13, 8.104, 9.692], [0.791, 2.726, 9.95], [1.347, 7.777, 9.858], [9.517, 0.936, 9.02], [1.465, 4.344, 1.429], [8.426, 3.413, 8.292], [9.766, 5.906, 3.943], [6.542, 4.686, 6.639], [1.437, 10.082, 3.677], [7.798, 8.501, 7.288], [6.376, 10.232, 5.293], [6.498, 4.322, 0.542], [4.861, 0.27, 9.081], [5.315, 2.615, 4.19], [3.984, 3.516, 1.22], [9.237, 0.889, 3.974], [6.299, 5.101, 3.909], [7.689, 2.91, 5.046]], "Si": [[4.954, 4.092, 0.033], [2.662, 5.703, 4.663], [2.712, 3.664, 2.232], [8.218, 1.944, 8.95], [0.756, 1.225, 9.349], [0.366, 4.178, 0.255], [6.338, 6.726, 3.329], [9.22, 7.351, 3.616], [7.766, 3.446, 1.024], [4.987, 9.041, 8.832], [6.644, 3.395, 3.901], [2.249, 8.933, 0.107], [0.071, 7.023, 9.227], [10.193, 4.84, 5.098], [2.424, 1.046, 3.98], [0.745, 1.055, 6.471], [9.137, 2.219, 4.859], [5.354, 1.636, 8.271], [7.961, 4.724, 7.422]]}}, "structure_relaxed_by_dft": {"cubic_cell_side_angstrom": 10.343, "positions_angstrom": {"Al": [[6.373, 8.778, 6.127], [5.573, 5.602, 5.627], [7.695, 7.573, 8.883], [10.086, 9.8, 4.231], [5.172, 1.134, 5.198], [1.775, 8.411, 3.063], [9.475, 8.494, 6.68], [4.935, 7.128, 0.42]], "O": [[0.198, 9.864, 6.096], [4.755, 1.701, 6.82], [0.357, 5.411, 9.528], [7.805, 7.18, 2.87], [2.576, 8.632, 1.593], [1.466, 1.161, 7.878], [5.343, 7.028, 2.137], [6.121, 7.269, 4.942], [3.835, 0.424, 4.313], [6.958, 1.284, 8.198], [3.901, 5.708, 5.65], [2.359, 2.175, 2.807], [9.12, 7.696, 9.857], [7.482, 3.134, 2.559], [10.28, 8.358, 2.918], [7.842, 2.087, 0.181], [2.283, 7.167, 4.095], [9.163, 4.982, 6.362], [4.513, 5.62, 10.053], [1.71, 1.61, 5.328], [9.026, 8.346, 4.942], [9.237, 4.167, 0.906], [7.759, 5.925, 8.466], [10.078, 3.448, 4.329], [3.002, 4.692, 3.433], [5.102, 8.579, 7.343], [9.692, 1.91, 6.373], [5.027, 2.972, 9.202], [0.018, 7.355, 7.593], [3.793, 8.456, 9.841], [1.373, 5.133, 5.52], [1.569, 0.044, 10.155], [6.143, 8.113, 9.704], [0.756, 2.702, 9.933], [1.377, 7.757, 9.766], [9.506, 0.907, 8.99], [1.498, 4.329, 1.388], [8.405, 3.411, 8.312], [9.774, 5.937, 3.99], [6.529, 4.679, 6.668], [1.451, 10.078, 3.652], [7.798, 8.496, 7.298], [6.385, 10.238, 5.294], [6.529, 4.348, 0.541], [4.845, 0.291, 9.102], [5.313, 2.613, 4.186], [4.031, 3.533, 1.249], [9.24, 0.917, 3.963], [6.277, 5.089, 3.921], [7.676, 2.891, 5.05]], "Si": [[4.983, 4.103, 0.047], [2.644, 5.699, 4.666], [2.731, 3.66, 2.228], [8.213, 1.931, 8.948], [0.741, 1.205, 9.327], [0.376, 4.169, 0.236], [6.337, 6.715, 3.35], [9.208, 7.358, 3.634], [7.792, 3.458, 1.02], [4.998, 9.059, 8.851], [6.645, 3.384, 3.896], [2.234, 8.909, 0.071], [0.075, 6.998, 9.18], [10.191, 4.849, 5.127], [2.434, 1.051, 3.982], [0.727, 1.066, 6.466], [9.137, 2.238, 4.862], [5.353, 1.647, 8.28], [7.952, 4.723, 7.444]]}}, "run_times": ["a learned potential's quench at 7 K/ps in LAMMPS, 4 melts to a run, 4 runs (399 atoms): 3,683 to 3,754 s each on 4 vCPUs (AMD EPYC).", "a learned potential's quench of 6 small cells in LAMMPS (80 atoms): 181 s on 4 vCPUs (AMD EPYC).", "r²SCAN relaxation, 6 runs (77 to 80 atoms): 15 to 82 s each on 16 vCPUs (AMD EPYC, Intel Xeon).", "r²SCAN single point, 6 runs (77 to 80 atoms): 7 to 23 s each on 16 vCPUs (Intel Xeon).", "HSE06 single point, 6 runs (77 to 80 atoms): 16 to 37 s each on 16 vCPUs (Intel Xeon)."]}